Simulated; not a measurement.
{"title": "Ir dissolved in Ta₂AlC", "series": ["Guests in Ta₂AlC, between the sites", "Guests in Ta₂AlC, on the Al site", "Guests in Ta₂AlC, on the C site", "Guests in Ta₂AlC, on the Ta site", "Ir in conducting carbides, between the sites", "Ir in conducting carbides, on a metal's site", "Ir in conducting carbides, on a non-metal's site"], "method": "Plane-wave PAW DFT in our DFT code, in a neutral periodic cell of the ideal crystal, of fixed size, at 0 K, with no zero-point energy or spin–orbit coupling. The learned potential PET-OMat-S 1.0 proposed starting structures, and gives none of the values. r²SCAN relaxed them with quicker settings: a 2×2×2 k-mesh, a smearing of 0.2 eV, coarser grids, larger cores for a host's late metals, and plane waves that fade out around 390 eV. r²SCAN's energies are single points at those structures, on a 6×6×5 mesh (interpolated from a coarser one) with that cutoff at 570 eV and a search for lower electronic and magnetic states, and are extrapolated from a smearing of 0.1 eV to none. PBEsol, RPBE and optB86b-vdW gave single points on the coarse mesh, with spin only where r²SCAN has moments and with those structures stretched to each one's own lattice, and take r²SCAN's correction for the mesh. Tantalum has 13 valence electrons.", "definitions": "A solution energy is that of putting one guest atom in the crystal, and is positive where that costs energy. The guest comes from face-centred cubic Ir. A removed host atom joins its own pure element (body-centred cubic Ta; face-centred cubic Al; diamond), so energies for different sites aren't for one equilibrium. A relaxation volume is by how much the defect would swell the crystal at a fixed shape (which the bulk modulus also assumes), from the cell's pressure. The strain energy is roughly what that swelling would take off the solution energy, and hasn't been taken off.", "known_errors": "These solution energies haven't been checked against measurements. In tests, a final mesh 1.6 times as dense moved 9 solution energies by 0.03 eV on average (0.9% of their size, and 0.06 eV at most). Cells of twice the size moved 15 solution energies by 0.05 eV on average (1.4% of their size, and 0.19 eV at most). VASP in our DFT code's place moved 9 solution energies by 0.01 eV on average (0.3% of their size, and 0.03 eV at most).", "host": {"name": "Ta₂AlC", "structure": "layered MAX phase", "space_group": "P6_3/mmc (194)", "r²SCAN lattice constants, Å": [3.076, 3.076, 13.93], "r²SCAN bulk modulus, GPa": 205, "supercell": "128 sites, at least 12.3 Å from their images", "formation energy, eV per atom": {"r²SCAN": -0.62, "PBEsol": -0.58, "RPBE": -0.56, "optB86b-vdW": -0.57}, "r²SCAN mean Bader charges, e": {"Ta": 1.03, "Al": -0.08, "C": -1.97}}, "sites": {"on the Ta site": {"solution energy, eV": {"against pure Ta": {"r²SCAN": 2.02, "PBEsol": 2.04, "RPBE": 1.9, "optB86b-vdW": 1.95}}, "agreement": "r²SCAN, PBEsol, RPBE and optB86b-vdW put it from 1.90 to 2.04 eV, a spread of 7% of r²SCAN's value.", "in r²SCAN": {"guest's nearest atoms' distances, Å": {"C": [2.27, 2.28, 2.28], "Al": [2.63, 2.63, 2.64]}, "guest's moment, μB": 0.0, "relaxation volume, Å³": -2.7, "those distances in the perfect crystal, Å": {"C": [2.18, 2.18, 2.18]}, "guest's distance from the site, Å": 0.21, "largest move of a host atom, Å": 0.08, "strain energy of the fixed cell, eV": 0.0, "atoms around the guest (x y z from it, Å)": "C 0.00 -1.76 -1.44; C 1.53 0.90 -1.43; C -1.53 0.90 -1.43; Al 1.47 -0.84 2.01; Al -1.47 -0.84 2.01; Al 0.00 1.71 2.01; Ta 1.52 -2.64 -0.22; Ta -1.52 -2.64 -0.22; Ta 3.05 0.01 -0.22; Ta -3.05 0.01 -0.22; Ta 1.53 2.65 -0.21; Ta -1.53 2.65 -0.22; Ta 1.52 -0.86 -2.71; Ta -1.52 -0.86 -2.70; Ta 0.00 1.77 -2.70"}}, "on the Al site": {"solution energy, eV": {"against pure Al": {"r²SCAN": 0.28, "PBEsol": 0.39, "RPBE": 0.2, "optB86b-vdW": 0.31}}, "agreement": "r²SCAN, PBEsol, RPBE and optB86b-vdW put it from 0.20 to 0.39 eV, a spread of 68% of r²SCAN's value.", "in r²SCAN": {"guest's nearest atoms' distances, Å": {"Al": [2.61, 2.61, 2.94, 2.94], "Ta": [2.76, 2.76, 2.76, 2.76, 3.16, 3.16]}, "guest's Bader charge, e": -2.68, "guest's Bader volume, Å³": 27.6, "guest's moment, μB": 0.0, "relaxation volume, Å³": 1.5, "those distances in the perfect crystal, Å": {"Ta": [2.85, 2.85, 2.85, 2.85, 2.85, 2.85], "Al": [3.08, 3.08, 3.08, 3.08, 3.08, 3.08]}, "guest's distance from the site, Å": 0.5, "largest move of a host atom, Å": 0.19, "strain energy of the fixed cell, eV": 0.0, "atoms around the guest (x y z from it, Å)": "Al -1.51 2.12 0.00; Al 1.51 2.13 0.00; Ta 1.53 0.38 2.27; Ta 1.53 0.38 -2.27; Ta -1.53 0.38 2.27; Ta -1.53 0.38 -2.27; Al 2.89 -0.55 0.00; Al -2.89 -0.55 0.00; Ta 0.00 -2.27 2.21; Ta 0.00 -2.27 -2.21; Al 1.50 -3.16 0.00; Al -1.50 -3.16 0.00"}}, "on the C site": {"solution energy, eV": {"against pure C": {"r²SCAN": 6.98, "PBEsol": 6.91, "RPBE": 6.44, "optB86b-vdW": 6.73}}, "agreement": "r²SCAN, PBEsol, RPBE and optB86b-vdW put it from 6.44 to 6.98 eV, a spread of 8% of r²SCAN's value.", "in r²SCAN": {"guest's nearest atoms' distances, Å": {"Ta": [2.32, 2.32, 2.32, 2.93, 2.93, 2.93], "Al": [2.89, 2.89, 2.89]}, "guest's moment, μB": 0.0, "relaxation volume, Å³": 24.7, "those distances in the perfect crystal, Å": {"Ta": [2.18, 2.18, 2.18, 2.18, 2.18, 2.18]}, "guest's distance from the site, Å": 1.15, "largest move of a host atom, Å": 0.55, "strain energy of the fixed cell, eV": 0.21, "atoms around the guest (x y z from it, Å)": "Ta 0.00 2.31 0.24; Ta 2.00 -1.17 0.23; Ta -2.00 -1.17 0.23; Al 1.53 0.88 2.29; Al -1.53 0.88 2.29; Al 0.00 -1.77 2.29; Ta 0.00 -1.74 -2.35; Ta -1.51 0.87 -2.35; Ta 1.51 0.87 -2.35; C 1.57 2.71 -1.16; C -1.57 2.71 -1.16; C 3.13 0.00 -1.16; C -3.13 0.00 -1.16; C 1.56 -2.72 -1.16; C -1.56 -2.72 -1.16"}}, "added, as an interstitial": {"solution energy, eV": {"r²SCAN": 0.42, "PBEsol": 0.61, "RPBE": 0.48, "optB86b-vdW": 0.53}, "agreement": "r²SCAN, PBEsol, RPBE and optB86b-vdW put it from 0.42 to 0.61 eV, a spread of 45% of r²SCAN's value.", "in r²SCAN": {"form": "The guest lies off the sites, 1.76 Å from the nearest.", "guest's nearest atoms' distances, Å": {"Al": [2.28, 2.29, 2.29], "Ta": [2.84, 2.84, 2.84, 2.84, 2.85, 2.85]}, "guest's moment, μB": 0.0, "relaxation volume, Å³": 14.5, "atoms around the guest (x y z from it, Å)": "Al 0.00 -2.28 0.00; Al 1.95 1.20 0.00; Al -1.95 1.20 0.00; Ta 1.53 -0.87 -2.23; Ta -1.53 -0.87 -2.23; Ta 1.53 -0.87 2.23; Ta -1.53 -0.87 2.23; Ta 0.00 1.78 -2.22; Ta 0.00 1.78 2.22; C 0.00 0.02 -3.48; C 0.00 0.02 3.49", "strain energy of the fixed cell, eV": 0.07}}}, "run_times": ["r²SCAN relaxation of the perfect supercell, in our DFT code (128 atoms): 80 s on 16 vCPUs (AMD EPYC).", "r²SCAN single points at the full cutoff, on the fine mesh with a search for lower electronic states, and on the coarse mesh, in our DFT code, 7 runs (128 to 129 atoms): 39 to 59 s each on one H100.", "single points in PBEsol, RPBE, optB86b-vdW, in our DFT code, 5 runs (128 to 129 atoms): 13 to 25 s each on one H100.", "relaxations of a reference crystal or molecule in each functional, in our DFT code, 10 runs (1 to 8 atoms): 6 to 70 s each on 8 vCPUs (AMD EPYC, AMD EPYC 9755).", "a search for single sites' forms with the learned potential PET-OMat-S 1.0, which only proposes structures, 3 runs (128 atoms): 70 to 144 s each on 4 vCPUs (AMD EPYC, Intel Xeon).", "r²SCAN relaxations of one site, in our DFT code, 3 runs (128 atoms): 359 to 458 s each on 8 vCPUs (AMD EPYC 9755).", "a search for forms and paths with the learned potential PET-OMat-S 1.0, which only proposes structures (129 atoms): 1,369 s on 8 vCPUs (AMD EPYC).", "a stretch of the search for the lowest path, which is many r²SCAN relaxations and elastic bands, in our DFT code (129 atoms): 360 s on one H100."]}